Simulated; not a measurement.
{"material": "amorphous Si₇₃La₂₇ oxide", "family": "silicate, aluminate and oxynitride glasses", "design": {"Al": 0, "Mg": 0, "Sr": 0, "La": 27, "Y": 0, "Sc": 0, "Ta": 0, "Ti": 0, "nitrogen": 0}, "nominal_atomic_percent": {"Si": 25.48, "La": 9.42, "O": 65.1}, "method": "One small cell of this glass, which a learned potential quenched from the melt. r²SCAN in the DFT code relaxed the atoms without spin, in a cell whose volume the potential had set, and HSE06 was run on the result. A gap lies between a cell's highest filled and lowest empty levels at Γ, so tail and defect states count. The formation energy is from the elements' crystals and O₂ and N₂ molecules, with no correction. The quench is many orders of magnitude faster than any real melt's, and the glass has no hydrogen or pores, so a deposited film may be denser or lighter. This composition may crystallise or unmix when it is really melted.", "check_against_measurements": "None of these values has been checked against measurements.", "atoms_in_the_cell": {"La": 8, "O": 54, "Si": 21}, "shows_crystalline_order": false, "formation_energy_ev_per_atom": -3.13, "r2scan_gap_ev": 4.442, "hse06_gap_ev": 5.644, "relaxation": {"converged": true, "steps": 9, "energy_change_ev": -0.14, "largest_force_left_ev_per_angstrom": 0.045}, "structure_from_the_learned_potential": {"cubic_cell_side_angstrom": 10.79, "positions_angstrom": {"La": [[5.624, 2.475, 0.895], [6.485, 9.358, 7.315], [0.596, 6.314, 9.337], [7.284, 8.947, 3.022], [7.678, 5.956, 0.453], [3.513, 10.596, 3.243], [9.237, 4.388, 6.197], [4.487, 8.722, 0.134]], "O": [[10.369, 3.548, 7.935], [5.956, 0.224, 0.311], [9.594, 2.175, 10.195], [7.949, 2.932, 8.23], [8.431, 6.837, 2.682], [1.063, 4.424, 5.265], [8.572, 0.152, 0.761], [2.367, 1.792, 10.335], [10.214, 6.854, 0.822], [9.886, 6.413, 7.126], [2.85, 6.784, 10.593], [2.408, 6.737, 4.895], [2.702, 4.702, 3.313], [6.582, 10.529, 4.809], [7.156, 8.724, 0.608], [7.295, 3.963, 1.776], [4.31, 5.378, 8.863], [8.311, 1.558, 5.724], [4.173, 0.397, 6.621], [0.044, 8.323, 5.501], [3.927, 2.297, 2.466], [9.357, 2.312, 2.052], [9.982, 10.651, 4.668], [1.765, 10.344, 7.265], [3.66, 4.102, 0.207], [0.159, 2.118, 5.784], [6.302, 3.846, 9.98], [10.169, 8.641, 2.967], [8.762, 3.926, 4.069], [3.575, 8.746, 6.203], [9.109, 4.825, 9.825], [1.941, 2.249, 3.985], [6.07, 7.339, 8.369], [2.056, 6.963, 7.572], [4.068, 9.605, 8.684], [5.291, 6.295, 0.423], [5.054, 9.108, 2.52], [10.507, 8.69, 8.08], [6.404, 4.839, 7.431], [5.604, 2.148, 5.422], [2.728, 10.319, 0.873], [5.208, 2.519, 7.932], [1.332, 4.288, 9.861], [1.61, 9.796, 3.894], [7.512, 10.136, 9.126], [10.071, 0.32, 7.374], [0.364, 0.766, 1.056], [1.591, 3.23, 1.535], [8.349, 8.491, 6.356], [0.846, 10.47, 9.631], [0.337, 6.16, 3.309], [2.972, 2.702, 6.306], [4.468, 6.353, 6.44], [7.133, 1.911, 3.333]], "Si": [[9.823, 7.964, 6.728], [8.189, 3.126, 2.831], [3.032, 7.167, 6.34], [4.001, 5.655, 10.45], [6.912, 1.317, 4.845], [9.836, 0.927, 5.884], [1.619, 0.413, 0.082], [0.129, 9.352, 4.25], [3.322, 9.936, 7.311], [9.68, 1.363, 0.799], [1.568, 2.855, 5.448], [9.329, 3.375, 9.13], [7.343, 10.215, 10.712], [2.166, 3.357, 0.015], [4.45, 2.011, 6.586], [0.393, 10.179, 8.125], [1.597, 5.572, 4.162], [2.596, 3.16, 2.789], [6.432, 3.515, 8.424], [10.05, 7.062, 2.41], [5.322, 6.051, 7.786]]}}, "structure_relaxed_by_dft": {"cubic_cell_side_angstrom": 10.79, "positions_angstrom": {"La": [[5.621, 2.513, 0.897], [6.558, 9.382, 7.331], [0.653, 6.348, 9.362], [7.278, 8.997, 2.943], [7.688, 5.935, 0.444], [3.507, 10.626, 3.222], [9.117, 4.405, 6.29], [4.479, 8.695, 0.127]], "O": [[10.298, 3.43, 7.925], [5.999, 0.291, 0.348], [9.514, 2.162, 10.249], [7.881, 2.931, 8.251], [8.413, 6.869, 2.663], [1.074, 4.426, 5.292], [8.588, 0.108, 0.829], [2.363, 1.791, 10.305], [10.243, 6.836, 0.841], [9.924, 6.389, 7.136], [2.847, 6.756, 10.578], [2.389, 6.746, 4.902], [2.652, 4.719, 3.286], [6.588, 10.514, 4.809], [7.117, 8.741, 0.57], [7.355, 3.92, 1.771], [4.322, 5.415, 8.844], [8.325, 1.531, 5.749], [4.18, 0.401, 6.662], [0.072, 8.337, 5.526], [3.893, 2.325, 2.448], [9.396, 2.276, 2.119], [9.987, 10.642, 4.662], [1.767, 10.299, 7.243], [3.655, 4.096, 0.178], [0.189, 2.078, 5.774], [6.278, 3.897, 9.99], [10.187, 8.634, 2.982], [8.741, 3.928, 4.115], [3.609, 8.758, 6.178], [9.083, 4.804, 9.8], [1.892, 2.274, 3.929], [6.086, 7.369, 8.342], [2.106, 7.024, 7.588], [4.063, 9.579, 8.688], [5.295, 6.297, 0.406], [5.035, 9.152, 2.492], [10.509, 8.672, 8.107], [6.423, 4.869, 7.434], [5.634, 2.13, 5.463], [2.738, 10.331, 0.864], [5.149, 2.574, 7.943], [1.324, 4.265, 9.786], [1.629, 9.787, 3.923], [7.547, 10.21, 9.143], [10.077, 0.279, 7.358], [0.382, 0.762, 1.044], [1.569, 3.257, 1.471], [8.374, 8.451, 6.364], [0.869, 10.455, 9.618], [0.289, 6.15, 3.358], [2.974, 2.678, 6.25], [4.48, 6.361, 6.415], [7.151, 1.893, 3.358]], "Si": [[9.85, 7.941, 6.741], [8.222, 3.11, 2.873], [3.049, 7.183, 6.334], [4.016, 5.647, 10.431], [6.926, 1.292, 4.862], [9.854, 0.91, 5.882], [1.634, 0.414, 0.065], [0.145, 9.345, 4.26], [3.335, 9.914, 7.311], [9.678, 1.339, 0.843], [1.557, 2.853, 5.407], [9.281, 3.337, 9.147], [7.346, 10.249, 10.721], [2.16, 3.362, 10.745], [4.443, 2.004, 6.593], [0.405, 10.151, 8.11], [1.573, 5.574, 4.177], [2.556, 3.184, 2.74], [6.386, 3.555, 8.439], [10.037, 7.063, 2.416], [5.327, 6.083, 7.769]]}}, "run_times": ["a learned potential's quench at 7 K/ps in LAMMPS, 4 melts to a run, 4 runs (401 atoms): 4,467 to 4,657 s each on 4 vCPUs (AMD EPYC, Intel Xeon).", "a learned potential's quench of 6 small cells in LAMMPS (80 atoms): 270 s on 4 vCPUs (Intel Xeon).", "r²SCAN relaxation, 6 runs (78 to 83 atoms): 27 to 140 s each on 16 vCPUs (AMD EPYC, Intel Xeon).", "r²SCAN single point, 6 runs (78 to 83 atoms): 6 to 14 s each on 16 vCPUs (AMD EPYC, Intel Xeon).", "HSE06 single point, 6 runs (78 to 83 atoms): 15 to 59 s each on 16 vCPUs (AMD EPYC, Intel Xeon)."]}